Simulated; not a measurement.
{"series": "Local modes of Re_W–H_i in bulk 2H-WSe₂, by charge", "what_changes": "the charge", "about": "These values are gathered from the members' own records, and the series may have further members that aren't given here. A pair of members is compared in the methods that have both. The methods disagree on it if two put it in opposite orders, each by more than any stated margin, and it's otherwise too close to tell if one is within that margin. Signs are counted likewise. A percentage is null where the mean size is within the margin. Agreement between methods doesn't show that they're right.", "quantities": [{"quantity": "the harmonic wavenumber of the highest local vibrational mode of the defect's light atoms and their neighbours, in cm⁻¹", "methods_and_checks": ["Plane-wave PAW DFT in VASP, by finite displacements, in cells of 64 to 224 sites. Each method relaxes the defect itself, on one fixed lattice. A mode counts as local only outside the host's phonon bands, so a defect with none may still vibrate faster than one whose mode lies in a gap between them. Another method's value is for the mode that is highest in r²SCAN, though it may not be that method's own highest. It's r²SCAN's value times their ratio, which may be from a smaller cell or fewer k-points. A small v is a vacancy. For modes of H, r²SCAN passed a check against 43 measured lines, mostly stretches, in Si, Ge, III–V and II–VI compounds and oxides. Taking the anharmonic fundamental where one is given, it was 3.3% off on average and 12% at worst, and its changes between defects in one host were 15% off, with the right sign in all 61 that were over 3%. Ten of those stretches have only a harmonic value, which was 5% too high on average. With the same anharmonic shifts, HSE06 was about 4% off (mostly too high), PBEsol 6% (mostly too low) and RPBE 3%."], "members": [{"member": "0", "note": "In r²SCAN it lies 352% above the host's phonon bands. The light atom with the largest share is H (100%), which is nearest to W at 1.81 Å and W at 1.81 Å.", "r²SCAN": 1415.0, "HSE06": 1407.0, "PBEsol": 1389.0, "RPBE": 1379.0}, {"member": "+1", "note": "In r²SCAN it lies 357% above the host's phonon bands. The light atom with the largest share is H (100%), which is nearest to W at 1.83 Å and W at 1.83 Å.", "r²SCAN": 1430.0, "PBEsol": 1379.0, "RPBE": 1387.0}], "agreement": {"margin": 10.0, "all methods": {"on_each_member's_sign": {"agree": 2, "disagree": 0}, "on_each_pair's_order": {"agree": 0, "disagree": 0, "too_close_to_tell": 1}}, "PBEsol against r²SCAN": {"on_each_member's_sign": {"agree": 2, "disagree": 0}, "on_each_pair's_order": {"agree": 0, "disagree": 0, "too_close_to_tell": 1}, "mean_difference": -38.5, "mean_absolute_difference_as_percent_of_the_mean_size": 2.7, "mean_absolute_difference_in_changes_between_members_as_percent_of_their_mean_size": 166.7}, "RPBE against r²SCAN": {"on_each_member's_sign": {"agree": 2, "disagree": 0}, "on_each_pair's_order": {"agree": 0, "disagree": 0, "too_close_to_tell": 1}, "mean_difference": -39.5, "mean_absolute_difference_as_percent_of_the_mean_size": 2.8, "mean_absolute_difference_in_changes_between_members_as_percent_of_their_mean_size": 46.7}}}]}